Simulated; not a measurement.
{"formula": "Ba2N2At", "space_group": "C2/c", "property": "band gap", "method": {"name": "HSE06, without phonons or spin–orbit coupling", "program": "dft", "known_error": "We have no test on such magnets, and in our tests on 44 magnetic insulators of 3d metals HSE06 missed the measured gap by 0.7 eV on average."}, "notes": ["Whether the gap is direct is judged in the zone of the magnetic cell, which is twice as large as the crystal's primitive cell and folds its bands.", "HSE06 with spin–orbit coupling isn't set up here for magnets.", "Spin–orbit coupling, which is left out, may change this gap.", "The remaining notes are on the crystal's structure and ground state.", "Nearly all the compounds of At from which the hull is built are copies of like elements' compounds, so a missing competing phase is likelier than usual.", "Spin–orbit coupling, left out unless a result names it, is strong in At. In our r²SCAN tests it raised four astatides' formation energies by 0.2 eV per At atom, lowered KAtF₄'s by as much, and narrowed the astatides' gaps by up to 0.9 eV."], "caution": "The crystal's structure or ground state is in some doubt; see the notes after the results.", "structure": {"cell": {"a": 17.04, "b": 4.469, "c": 7.371, "beta": 100.26}, "sites": [["Ba", "8f", 0.1587, 0.2099, 0.1578], ["N", "8f", 0.2289, 0.3572, 0.5247], ["At", "4e", 0, 0.7178, 0.25]], "relaxed_in": "r²SCAN+rVV10", "starting_structure": "a guess, made by putting other elements into another crystal's structure, with its cell estimated from like compounds, by learned potentials and a fit to DFT's volumes"}, "values": {"band_gap_eV": 0.48, "gap_type": "indirect", "least_direct_gap_eV": 0.78, "band_gap_with_spin_orbit_eV": null, "sizes_of_the_largest_moments_within_atomic_spheres_μB": {"N": 0.12}}, "ground_state": {"method": "r²SCAN+rVV10", "program": "dft", "energy_above_hull_meV_per_atom": 0, "band_gap_eV": 0.0, "band_gap_with_spin_orbit_eV": 0.0, "magnetic_order": "antiferromagnetic"}, "notes_on_the_results": {"notes": ["The remaining notes are on the crystal's structure and ground state.", "Only some starts reach its moments, and DFT often gives such a metal moments that the real one lacks, so this one's may not be real.", "In its magnetic order, a distortion strains the crystal by up to 0.2%, which is averaged out in the structure that is given."]}, "run_times": {"this_property": ["HSE06 single point with band energies, 3 runs (20 atoms, 3×3×3 k-mesh, spin-polarised): from 2.3 min (bands at 8 k-points) to 5.0 min (bands at 15 k-points) on 32 vCPUs (Intel Xeon), summing to 9.7 min."]}}